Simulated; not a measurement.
{"formula": "AgCd2GaTe4", "space_group": "I-42m", "property": "Seebeck coefficient against doping and temperature", "of": {"carriers": "holes"}, "method": {"name": "Boltzmann equation at a constant relaxation time, on HSE06's bands with spin–orbit coupling, as our own script fitted them to its levels and r²SCAN's", "program": "The DFT code and BoltzTraP2 26.3.1", "known_error": "In our tests on 16 doped crystals with gaps under 1 eV in r²SCAN, it missed 66 measured coefficients by 20 μV/K in the median, and nine in ten by under 70."}, "notes": ["BoltzTraP2 interpolated the bands from 129 k-points that symmetry leaves distinct, and misses further points near the edges by about 1 meV.", "Each mass is that of one parabolic band with as many holes and the same conductivity or Seebeck coefficient.", "The values without an axis are for grains of all orientations side by side.", "While one sign of carrier conducts, the coefficient depends on how the relaxation time changes with energy, and not on its length. The second set of values has scattering in proportion to the density of states, which in doped crystals missed measurements by more, nearly always falling short, and sometimes had the wrong sign.", "The highest power factor is sought among the dopings of 10¹⁷ to 10²¹ per cm³ that give the coefficient the carriers' own sign, and leave the Fermi level within 0.5 eV of the gap.", "Doping only moves the Fermi level in the static crystal's bands, which is crude at 10²¹ per cm³. Phonon drag and polarons are left out, and whether the crystal can be so doped or so heated isn't calculated.", "The remaining notes are on the crystal's structure and ground state.", "r²SCAN+rVV10 puts Cu's and Ag's filled d levels too high, so such a compound's gap is typically 0.6 to 1.1 eV too narrow, and can close.", "With spin–orbit coupling a gap in r²SCAN+rVV10 is usually too narrow, so it needn't be nearer the real one than the gap without."], "caution": "Some of these results are doubtful; see the notes after them.", "structure": {"cell": {"a": 6.424, "c": 12.54}, "sites": [["Ag", "2a", 0, 0, 0], ["Cd", "4d", 0, 0.5, 0.25], ["Ga", "2b", 0, 0, 0.5], ["Te", "8i", 0.2396, 0.2396, 0.3823]], "relaxed_in": "r²SCAN+rVV10", "starting_structure": "a guess, made by putting other elements into another crystal's structure, and relaxing or resizing it with learned potentials"}, "values": {"net_doping_per_cm3": [1e+18, 1e+19, 1e+20, 1e+21], "seebeck_coefficient_microvolt_per_K": {"300 K": [436, 252, 105, 31], "600 K": [554, 358, 178, 61], "900 K": [616, 420, 231, 86]}, "seebeck_coefficient_with_scattering_by_density_of_states_microvolt_per_K": {"300 K": [332, 160, 62, 7], "600 K": [464, 273, 115, 17], "900 K": [519, 338, 159, 29]}, "seebeck_coefficient_by_axis_microvolt_per_K": {"a": {"300 K": [453, 264, 106, 31], "600 K": [558, 362, 179, 59], "900 K": [617, 420, 230, 82]}, "c": {"300 K": [412, 233, 104, 32], "600 K": [545, 351, 178, 64], "900 K": [615, 418, 233, 93]}}, "conductivity_over_relaxation_time_1e18_per_ohm_m_s": {"300 K": [0.055, 0.54, 5.1, 39], "600 K": [0.05, 0.5, 4.8, 38], "900 K": [0.047, 0.46, 4.5, 36]}, "conductivity_over_relaxation_time_by_axis_1e18_per_ohm_m_s": {"a": {"300 K": [0.05, 0.5, 5.1, 39], "600 K": [0.049, 0.49, 4.8, 38], "900 K": [0.046, 0.46, 4.5, 35]}, "c": {"300 K": [0.066, 0.6, 5.0, 40], "600 K": [0.053, 0.52, 4.9, 40], "900 K": [0.048, 0.48, 4.6, 38]}}, "undoped_seebeck_coefficient_microvolt_per_K": {"600 K": -668, "900 K": -426}, "undoped_seebeck_coefficient_with_scattering_by_density_of_states_microvolt_per_K": {"600 K": -989, "900 K": -660}, "undoped_seebeck_coefficient_by_axis_microvolt_per_K": {"a": {"600 K": -676, "900 K": -430}, "c": {"600 K": -653, "900 K": -419}}, "undoped_conductivity_over_relaxation_time_1e18_per_ohm_m_s": {"600 K": 3e-05, "900 K": 0.0026}, "undoped_conductivity_over_relaxation_time_by_axis_1e18_per_ohm_m_s": {"a": {"600 K": 3e-05, "900 K": 0.0026}, "c": {"600 K": 3.1e-05, "900 K": 0.0026}}, "undoped_carriers_of_each_sign_per_cm3": {"600 K": 110000000000000.0, "900 K": 1e+16}, "fermi_level_below_the_valence_band_top_eV": {"300 K": [-0.06, 0.01, 0.11, 0.39], "600 K": [-0.19, -0.06, 0.08, 0.37], "900 K": [-0.34, -0.16, 0.04, 0.35]}, "conductivity_mass_in_electron_masses": {"300 K": [0.51, 0.53, 0.56, 0.72], "600 K": [0.56, 0.56, 0.59, 0.74], "900 K": [0.6, 0.61, 0.63, 0.78]}, "seebeck_mass_in_electron_masses": {"300 K": [0.64, 0.69, 0.83, 1.0], "600 K": [0.8, 0.81, 0.86, 1.0], "900 K": [0.87, 0.87, 0.9, 1.0]}, "highest_power_factor_over_relaxation_time_1e10_W_per_m_K2_s": {"300 K": 5.6, "600 K": 17, "900 K": 30}, "doping_at_that_power_factor_per_cm3": {"300 K": 8e+19, "600 K": 2e+20, "900 K": 4e+20}, "seebeck_coefficient_at_that_power_factor_microvolt_per_K": {"300 K": 116, "600 K": 122, "900 K": 133}, "gap_of_these_bands_eV": 1.18}, "ground_state": {"method": "r²SCAN+rVV10", "program": "dft", "energy_above_hull_meV_per_atom": 6, "magnetic_order": "none"}, "notes_on_the_results": {"notes": ["The bands are r²SCAN's, corrected by a fit to HSE06's own levels at 35 k-points. Near the edges the fit misses a point that is left out of it by about 1 meV, on average.", "The bands have a gap of 1.18 eV, against a gap of 0.79 eV in r²SCAN with spin–orbit coupling.", "Within 0.3 eV of their top, the valence bands have maxima at Γ (one valley) and at Γ (one valley, 0.06 eV lower).", "The undoped values hang on the gap, and the coefficient above all on the assumption that electrons and holes have the same relaxation time. At 600 and 900 K they hold only for a perfect crystal, since a real one's defects can outnumber so few carriers. At 600 K the coefficient can be tens of μV/K off, since the sums count no state over 18 kT from the Fermi level. At 300 K the gap is too wide for the sums to give them."]}, "run_times": {"this_property": ["r²SCAN single point, 2 runs (8 atoms): 10 s (32 k-points) and 17 s (147 k-points) on 4 vCPUs (AMD EPYC).", "r²SCAN single point with band energies, 2 runs (8 atoms, 5×5×5 k-mesh): 14 s (bands at 3 k-points) and 32 s (bands at 61 k-points) on 4 vCPUs (AMD EPYC).", "r²SCAN+SOC single point with band energies, 4 runs (8 atoms, 75 k-points): from 19 s (bands at 17 k-points) to 40 s (bands at 66 k-points) on 16 vCPUs (AMD EPYC), summing to 1.9 min.", "r²SCAN+SOC single point with band energies (8 atoms, 75 k-points, bands at 5 k-points): 38 s on 4 vCPUs (AMD EPYC).", "Gaussian-process model of a hybrid's correction to the bands, 3 runs: 1 to 2 s each on 4 vCPUs, summing to 4 s.", "HSE06+SOC single point with band energies, 2 runs (8 atoms, 16 k-points, light settings): 4.2 min (bands at 12 k-points) and 4.3 min (bands at 18 k-points) on 16 vCPUs (AMD EPYC).", "BoltzTraP2, band interpolation and Boltzmann transport (8 atoms, 10 bands, 129 irreducible k-points): 11 s on 4 vCPUs (Intel Xeon).", "BoltzTraP2, band interpolation and search for valleys (8 atoms, 10 bands, 129 irreducible k-points): 9 s on 4 vCPUs (Intel Xeon).", "Together these used 2.9 vCPU-hours."]}}